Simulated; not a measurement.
{"formula": "Ba4N2F", "space_group": "R-3m", "property": "Bader charges", "method": {"name": "r²SCAN+rVV10, with Bader's analysis of the density", "program": "our DFT code", "known_error": "In our tests on over 100 crystals, our DFT code's and VASP's mean charges of an element differed by 0.01 e in the median, and by about 0.3 e at most, in perchlorates, where our DFT code's match a calculation with all the electrons."}, "notes": ["Sites are numbered by element in the order of the structure's list, and are given only where an element's atoms differ by 0.05 e or more.", "A Bader charge is not an oxidation state: in a salt it's usually smaller, and in an alloy it also counts how the atoms share the space.", "Our own script averages the atoms' charges, and gives any maximum of the density on a bond between two like atoms of a non-metal or metalloid to those atoms.", "Electrons between the atoms, as in an electride, count as an atom's unless the density has a maximum there."], "values": {"mean_charges_e": {"Ba": 1.14, "N": -1.83, "F": -0.9}, "charges_of_unlike_sites_e": {"Ba1": 0.92, "Ba2": 1.35}, "mean_basin_volumes_Å3": {"Ba": 34.4, "N": 19.7, "F": 16.2}}, "structure": {"cell": {"a": 3.966, "c": 42.612}, "sites": [["Ba", "6c", 0, 0, 0.1118], ["Ba", "6c", 0, 0, 0.2918], ["N", "6c", 0, 0, 0.4105], ["F", "3a", 0, 0, 0]], "relaxed_in": "r²SCAN+rVV10", "starting_structure": "a guess, made by putting other elements into another crystal's structure, and relaxing or resizing it with learned potentials"}, "ground_state": {"method": "r²SCAN+rVV10", "program": "our DFT code", "energy_above_hull_meV_per_atom": 0, "magnetic_order": "none"}, "run_times": {"this_property": ["Our DFT code, r²SCAN+rVV10 single point with Bader charges (7 atoms, 578 k-points): 23 s on 4 vCPUs (AMD EPYC)."]}}